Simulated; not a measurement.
{"property": "segregation of a dopant, solute or vacancy to a planar fault", "host": "RhAl", "host_structure": "B2", "fault": "antiphase boundary on (1 1 0), with a shift of 1/2[1 -1 1]", "guest": "Fe on a site of Rh", "series": ["Guests on sites of Rh at the antiphase boundary on (1 1 0), with a shift of 1/2[1 -1 1] in B2 RhAl"], "definition": "A segregation energy is that of the cell with the guest at a site, less that with it at the reference, 11.6 Å from the fault's middle. A negative one means that the fault binds the guest. As the clean fault relaxed, its two sides moved 0.8 Å sideways from the ideal structure's.", "method": "r²SCAN, with plane waves and PAW, in a fixed periodic cell of 132 sites, in which the faults lie 23 Å apart and the guest 8.4 Å from its images. The learned potential PET-MAD, which knows no charge, relaxed 15 starts, with the guest or its neighbours pushed off each site. r²SCAN relaxed every atom, from each ideal site, keeping each start's symmetry. The plane waves faded out smoothly about a cutoff of 510 eV, with Gaussian smearing of 0.2 eV, and energies are taken to zero width. It was relaxed on 3×3×1 k-points, and its energy is on 9×8×2. The DFT code's search for lower electronic states ran on each final structure, on the coarser mesh, and included magnetic ones. PBEsol and RPBE repeated the main sites as single points on r²SCAN's structures, at 390 and 390 eV. The structures were scaled by 0.998 for PBEsol and 1.014 for RPBE, which brings the pure host to that functional's own volume. There is no spin–orbit coupling, and no vibration or temperature. Neighbours are listed out to 3.15 Å, or to 1.22 times the nearest one's distance if that is more.", "known_errors": "These segregation energies haven't been checked against measurements. Wider or longer cells, or denser k-meshes, moved the energies of ten substitutional solutes in nonmagnetic elemental metals by 0.005 eV (5%) on average, and at most by 0.02. Larger cells weren't tried in compounds. A search with three times the starts and no symmetry changed one of 13 cases drawn at random, none of them an interstitial, by over 0.01 eV. That was Ni in TiN, by 0.06, which can leave its site in several directions. A metal's expansion is an estimate, corrected by the finer mesh's stress and a guessed stiffness, and can differ by 0.05 Å from its relaxed structure's.", "doubts": ["Some of these results are doubtful; see the notes after them."], "segregation_energy_on_the_site_nearest_the_fault's_middle_eV": {"r2SCAN": 0.059, "PBEsol": 0.564, "RPBE": 0.383}, "agreement": "The methods agree on the sign. They span 0.505, or 151% of their mean size.", "sites": [{"height_ang": 1.15, "segregation_energy_eV": {"r2SCAN": 0.059, "PBEsol": 0.564, "RPBE": 0.383}, "r2SCAN": {"without_the_guest": {"neighbours_ang": "2 Al at 2.518, 1 Al at 2.560, 2 Al at 2.568, 2 Al at 2.594, 1 Rh at 2.924, 2 Rh at 2.979, 2 Rh at 2.995, 1 Rh at 3.028", "bader_charge_e": -2.16}, "neighbours_ang": "2 Al at 2.570, 1 Al at 2.591, 2 Al at 2.633, 2 Al at 2.648, 2 Rh at 2.770, 2 Rh at 2.948, 1 Rh at 3.030, 1 Rh at 3.044", "move_off_the_site_ang": 0.18, "bader_charge_e": -0.58, "moment_muB": 2.5, "segregation_on_the_coarser_mesh_eV": 0.035}}, {"height_ang": 3.26, "segregation_energy_eV": {"r2SCAN": 0.38, "PBEsol": 0.35, "RPBE": 0.333}, "r2SCAN": {"without_the_guest": {"neighbours_ang": "2 Al at 2.539, 4 Al at 2.580, 2 Al at 2.648, 1 Rh at 2.924, 1 Rh at 2.955, 1 Rh at 2.972, 2 Rh at 2.979, 1 Rh at 3.028", "bader_charge_e": -2.08}, "neighbours_ang": "2 Al at 2.488, 3 Al at 2.532, 1 Al at 2.535, 2 Al at 2.580, 1 Rh at 2.927, 1 Rh at 2.966, 1 Rh at 2.975, 2 Rh at 2.982, 1 Rh at 3.038", "move_off_the_site_ang": 0.01, "bader_charge_e": -1.41, "moment_muB": 0.82, "segregation_on_the_coarser_mesh_eV": 0.381}}, {"height_ang": 5.34, "segregation_energy_eV": {"r2SCAN": 0.178}, "r2SCAN": {"without_the_guest": {"neighbours_ang": "2 Al at 2.559, 4 Al at 2.580, 2 Al at 2.621, 1 Rh at 2.955, 2 Rh at 2.971, 3 Rh at 2.978", "bader_charge_e": -2.09}, "neighbours_ang": "2 Al at 2.500, 4 Al at 2.525, 2 Al at 2.561, 1 Rh at 2.960, 3 Rh at 2.978, 2 Rh at 2.982", "move_off_the_site_ang": 0.0, "bader_charge_e": -1.45, "moment_muB": 0.51, "segregation_on_the_coarser_mesh_eV": 0.189}}, {"height_ang": 9.54, "segregation_energy_eV": {"r2SCAN": 0.014}, "r2SCAN": {"without_the_guest": {"neighbours_ang": "6 Al at 2.579, 2 Al at 2.587, 3 Rh at 2.974, 3 Rh at 2.979", "bader_charge_e": -2.13}, "neighbours_ang": "2 Al at 2.517, 6 Al at 2.525, 4 Rh at 2.981, 2 Rh at 2.984", "move_off_the_site_ang": 0.0, "bader_charge_e": -1.49, "moment_muB": 0.7, "segregation_on_the_coarser_mesh_eV": 0.013}}, {"height_ang": 11.64, "role": "the reference", "stands_at_eV": 0.0, "r2SCAN": {"without_the_guest": {"neighbours_ang": "8 Al at 2.580, 6 Rh at 2.978", "bader_charge_e": -2.14}, "neighbours_ang": "8 Al at 2.522, 6 Rh at 2.984", "move_off_the_site_ang": 0.0, "bader_charge_e": -1.49, "moment_muB": 0.75}}], "relaxation_volume_at_the_reference_from_the_cell's_pressure_r2SCAN_ang3": -3.3, "clean_fault_r2SCAN": {"energy_mJ_per_m2": 744, "expansion_along_the_normal_ang": 0.2, "volume_for_each_site_ang3": 13.33}, "perfect_crystal_r2SCAN": {"space_group": "Pm-3m (221)", "unstrained_cell_to_which_the_indices_refer": {"a_ang": 2.979, "b_ang": 2.979, "c_ang": 2.979, "alpha": 90.0, "beta": 90.0, "gamma": 90.0}, "bulk_modulus_at_fixed_shape_and_sites_GPa": 213}, "structures_r2SCAN": {"about": "The atoms are those nearest the guest, in Å from it, with z along the fault's normal.", "cell_ang": [[0.0, 8.425, 0.0], [-8.936, 0.0, 0.0], [-1.489, 0.828, 23.366]], "at_a_height_of_1.15_ang": ["Fe 0.000 0.000 0.000", "Al -1.528 -2.064 0.088", "Al 1.531 -2.064 0.089", "Al -0.002 1.280 -2.253", "Al -1.479 2.176 0.055", "Al 1.483 2.176 0.055", "Al -1.489 0.017 2.188", "Al 1.493 0.017 2.189", "Rh -1.471 -0.854 -2.186", "Rh 1.472 -0.855 -2.185", "Rh 2.942 0.095 0.155", "Rh -2.943 0.095 0.157", "Rh 0.002 -2.059 2.223", "Rh 0.002 2.093 2.210", "Al -0.002 -2.972 -2.143", "Al 2.982 1.235 -2.150", "Al -2.985 1.235 -2.150", "Rh 0.000 -4.119 0.149", "Rh -1.491 3.327 -2.242", "Rh 1.491 3.327 -2.241", "Rh -2.980 -2.087 2.255", "Rh 2.985 -2.087 2.255", "Rh -2.974 2.120 2.246", "Rh 2.978 2.120 2.245", "Rh 0.002 0.007 4.329", "Al -0.001 -0.820 -4.263", "Al 2.981 -2.981 -2.154", "Al -2.984 -2.981 -2.154"], "at_the_reference": ["Fe 0.000 0.000 0.000", "Al -1.457 0.000 2.057", "Al -1.456 0.000 -2.057", "Al 1.456 0.000 2.057", "Al 1.457 0.000 -2.057", "Al -1.456 2.062 0.000", "Al -1.456 -2.062 0.000", "Al 1.456 2.062 0.000", "Al 1.456 -2.062 0.000", "Rh 0.000 2.111 -2.108", "Rh 0.000 -2.111 2.108", "Rh 0.000 -2.112 -2.108", "Rh 0.000 2.112 2.108", "Rh 2.984 0.000 0.000", "Rh -2.984 0.000 0.000", "Rh 0.001 0.000 -4.198", "Rh -0.001 0.000 4.198", "Rh -2.977 2.107 -2.100", "Rh 2.977 -2.107 2.100", "Rh -2.977 2.108 2.100", "Rh -2.977 -2.107 2.100", "Rh 2.977 2.107 -2.100", "Rh 2.977 -2.108 -2.100", "Rh 2.977 2.108 2.100", "Rh -2.977 -2.108 -2.100", "Rh 0.000 4.213 0.000"]}, "notes_on_the_results": {"doubts": ["The guest's moment differs by over 1 μB between sites, so their energies are of unlike magnetic states.", "In PBEsol the largest moments at the main sites are 0, 1.97 and 0 μB, unlike r²SCAN's, so its energies are of another magnetic state.", "In RPBE the largest moments at the main sites are 0, 2.21 and 0 μB, unlike r²SCAN's, so its energies are of another magnetic state."]}, "run_times": ["r²SCAN relaxation of the perfect crystal, in the DFT code (2 atoms): 13 s on 8 vCPUs (AMD EPYC).", "a search of a boundary's structures on the learned potential PET-MAD (22 atoms): 45 s on 16 vCPUs (AMD EPYC).", "r²SCAN relaxation of a fault, with single points of it and of the perfect crystal, in the DFT code (22 atoms): 514 s on 16 vCPUs (AMD EPYC).", "a search of a guest's sites and forms on the learned potential PET-MAD (132 atoms): 44 s on 16 vCPUs (AMD EPYC).", "r²SCAN runs of the wide cell without a guest, in the DFT code, 2 runs (132 atoms): 329 to 432 s each on 16 vCPUs (AMD EPYC, Intel Xeon 6975P-C).", "r²SCAN relaxation and single point of a guest at one site, in the DFT code (132 atoms): 6,900 s on 32 vCPUs (Intel Xeon).", "r²SCAN relaxation and single point of a guest at one site, in the DFT code, 4 runs (132 atoms): 74 to 113 s each on one H100.", "PBEsol search for the perfect crystal's volume, in the DFT code (2 atoms): 5 s on 8 vCPUs (AMD EPYC).", "PBEsol single points on r²SCAN's structures, in the DFT code (132 atoms): 2,305 s on 16 vCPUs (Intel Xeon).", "PBEsol single points on r²SCAN's structures, in the DFT code, 2 runs (132 atoms): 33 to 34 s each on one H100.", "RPBE search for the perfect crystal's volume, in the DFT code (2 atoms): 7 s on 8 vCPUs (AMD EPYC).", "RPBE single points on r²SCAN's structures, in the DFT code, 3 runs (132 atoms): 28 to 41 s each on one H100."]}